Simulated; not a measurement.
{"series": "The cleavage of tetragonal crystals on (0 0 1)", "what_changes": "the crystal", "about": "These values are gathered from the members' own records, and the series may have further members that aren't given here. A pair of members is compared in the methods that have both. The methods disagree on it if two put it in opposite orders, each by more than any stated margin, and it's otherwise too close to tell if one is within that margin. Signs are counted likewise. A percentage is null where the mean size is within the margin. Agreement between methods doesn't show that they're right.", "quantities": [{"quantity": "the lowest relaxed work of separation, in J/m²", "methods_and_checks": ["The work of separation is the energy to part the crystal at a cut, per unit area, and so is the sum of the two new faces' energies. The rigid one moves the two sides apart with no atom relaxed, and the traction is its slope with the opening. r²SCAN relaxed a member in VASP 6.6.1 (a patched build), and any other functional is a single point on its structures, strained to its own lattice but for HSE06 and r²SCAN+rVV10. On the cases calculated so far, the main method missed its check against published measurements, most of them taken from abstracts or at second hand: Griffith's toughness was off by 31% (0.18 MPa√m) at the median of 37 measured planes of brittle crystals, and too low in 25, and the order was right in 92% of the pairs whose measurements differ by over 30%. The plane of lowest toughness was one that is seen to cleave most readily in 36 of 47 crystals."], "members": [{"member": "ZrO2", "r2SCAN": 2.73, "PBEsol": 2.65, "r2SCAN+rVV10": 3.26, "HSE06": 2.46}, {"member": "HfO2", "r2SCAN": 2.87, "PBEsol": 2.77, "r2SCAN+rVV10": 3.43, "HSE06": 2.54}], "agreement": {"margin": 0.03, "all methods": {"on_each_member's_sign": {"agree": 2, "disagree": 0}, "on_each_pair's_order": {"agree": 1, "disagree": 0}}, "PBEsol against r2SCAN": {"on_each_member's_sign": {"agree": 2, "disagree": 0}, "on_each_pair's_order": {"agree": 1, "disagree": 0}, "mean_difference": -0.09, "mean_absolute_difference_as_percent_of_the_mean_size": 3.2, "mean_absolute_difference_in_changes_between_members_as_percent_of_their_mean_size": 14.3}, "r2SCAN+rVV10 against r2SCAN": {"on_each_member's_sign": {"agree": 2, "disagree": 0}, "on_each_pair's_order": {"agree": 1, "disagree": 0}, "mean_difference": 0.545, "mean_absolute_difference_as_percent_of_the_mean_size": 19.5, "mean_absolute_difference_in_changes_between_members_as_percent_of_their_mean_size": 21.4}, "HSE06 against r2SCAN": {"on_each_member's_sign": {"agree": 2, "disagree": 0}, "on_each_pair's_order": {"agree": 1, "disagree": 0}, "mean_difference": -0.3, "mean_absolute_difference_as_percent_of_the_mean_size": 10.7, "mean_absolute_difference_in_changes_between_members_as_percent_of_their_mean_size": 42.9}}}, {"quantity": "the rigid work of separation, in J/m²", "methods_and_checks": ["The work of separation is the energy to part the crystal at a cut, per unit area, and so is the sum of the two new faces' energies. The rigid one moves the two sides apart with no atom relaxed, and the traction is its slope with the opening. r²SCAN relaxed a member in VASP 6.6.1 (a patched build), and any other functional is a single point on its structures, strained to its own lattice but for HSE06 and r²SCAN+rVV10. On the cases calculated so far, the main method missed its check against published measurements, most of them taken from abstracts or at second hand: Griffith's toughness was off by 31% (0.18 MPa√m) at the median of 37 measured planes of brittle crystals, and too low in 25, and the order was right in 92% of the pairs whose measurements differ by over 30%. The plane of lowest toughness was one that is seen to cleave most readily in 36 of 47 crystals."], "members": [{"member": "ZrO2", "r2SCAN": 3.11, "PBEsol": 2.91, "r2SCAN+rVV10": 3.6}, {"member": "HfO2", "r2SCAN": 3.36, "PBEsol": 3.15, "r2SCAN+rVV10": 3.89}], "agreement": {"margin": 0.03, "all methods": {"on_each_member's_sign": {"agree": 2, "disagree": 0}, "on_each_pair's_order": {"agree": 1, "disagree": 0}}, "PBEsol against r2SCAN": {"on_each_member's_sign": {"agree": 2, "disagree": 0}, "on_each_pair's_order": {"agree": 1, "disagree": 0}, "mean_difference": -0.205, "mean_absolute_difference_as_percent_of_the_mean_size": 6.3, "mean_absolute_difference_in_changes_between_members_as_percent_of_their_mean_size": 4.0}, "r2SCAN+rVV10 against r2SCAN": {"on_each_member's_sign": {"agree": 2, "disagree": 0}, "on_each_pair's_order": {"agree": 1, "disagree": 0}, "mean_difference": 0.51, "mean_absolute_difference_as_percent_of_the_mean_size": 15.8, "mean_absolute_difference_in_changes_between_members_as_percent_of_their_mean_size": 16.0}}}, {"quantity": "the peak of the rigid traction, in GPa", "methods_and_checks": ["The work of separation is the energy to part the crystal at a cut, per unit area, and so is the sum of the two new faces' energies. The rigid one moves the two sides apart with no atom relaxed, and the traction is its slope with the opening. r²SCAN relaxed a member in VASP 6.6.1 (a patched build), and any other functional is a single point on its structures, strained to its own lattice but for HSE06 and r²SCAN+rVV10. On the cases calculated so far, the main method missed its check against published measurements, most of them taken from abstracts or at second hand: Griffith's toughness was off by 31% (0.18 MPa√m) at the median of 37 measured planes of brittle crystals, and too low in 25, and the order was right in 92% of the pairs whose measurements differ by over 30%. The plane of lowest toughness was one that is seen to cleave most readily in 36 of 47 crystals."], "members": [{"member": "ZrO2", "r2SCAN": 24.6, "PBEsol": 24.1, "r2SCAN+rVV10": 26.2}, {"member": "HfO2", "r2SCAN": 27.0, "PBEsol": 26.2, "r2SCAN+rVV10": 28.8}], "agreement": {"margin": 0.3, "all methods": {"on_each_member's_sign": {"agree": 2, "disagree": 0}, "on_each_pair's_order": {"agree": 1, "disagree": 0}}, "PBEsol against r2SCAN": {"on_each_member's_sign": {"agree": 2, "disagree": 0}, "on_each_pair's_order": {"agree": 1, "disagree": 0}, "mean_difference": -0.65, "mean_absolute_difference_as_percent_of_the_mean_size": 2.5, "mean_absolute_difference_in_changes_between_members_as_percent_of_their_mean_size": 12.5}, "r2SCAN+rVV10 against r2SCAN": {"on_each_member's_sign": {"agree": 2, "disagree": 0}, "on_each_pair's_order": {"agree": 1, "disagree": 0}, "mean_difference": 1.7, "mean_absolute_difference_as_percent_of_the_mean_size": 6.6, "mean_absolute_difference_in_changes_between_members_as_percent_of_their_mean_size": 8.3}}}, {"quantity": "Griffith's toughness at its least, in MPa√m", "methods_and_checks": ["The work of separation is the energy to part the crystal at a cut, per unit area, and so is the sum of the two new faces' energies. The rigid one moves the two sides apart with no atom relaxed, and the traction is its slope with the opening. r²SCAN relaxed a member in VASP 6.6.1 (a patched build), and any other functional is a single point on its structures, strained to its own lattice but for HSE06 and r²SCAN+rVV10. On the cases calculated so far, the main method missed its check against published measurements, most of them taken from abstracts or at second hand: Griffith's toughness was off by 31% (0.18 MPa√m) at the median of 37 measured planes of brittle crystals, and too low in 25, and the order was right in 92% of the pairs whose measurements differ by over 30%. The plane of lowest toughness was one that is seen to cleave most readily in 36 of 47 crystals."], "members": [{"member": "ZrO2", "r2SCAN": 0.68}, {"member": "HfO2", "r2SCAN": 0.68}]}]}